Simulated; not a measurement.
{"formula": "Co2AuTa4Se12", "space_group": "C2/m", "property": "plasma frequency and Fermi velocity", "method": {"name": "r²SCAN+rVV10", "program": "The DFT code and BoltzTraP2 26.3.1", "known_error": "In our tests on 28 metals, its plasma frequencies missed the measured ones by 13% in the median and were mostly too high, most of all in the magnets Fe and FeSn, at 1.7 and 2.6 times the measured."}, "notes": ["BoltzTraP2 interpolated the bands from 421 irreducible k-points. The sums over the Fermi surface are at 300 K, without spin–orbit coupling. The plasma frequency is Drude's, unscreened. All electrons are taken to have one mean free path λ, which isn't calculated. Correlations that make electrons heavier are left out."], "structure": {"cell": {"a": 13.087, "b": 3.413, "c": 19.275, "beta": 108.53}, "sites": [["Co", "4i", 0.2293, 0, 0.2823], ["Au", "2a", 0, 0, 0], ["Ta", "4i", 0.2571, 0, 0.5922], ["Ta", "4i", 0.3742, 0, 0.8457], ["Se", "4i", 0.0336, 0, 0.8794], ["Se", "4i", 0.1283, 0, 0.4525], ["Se", "4i", 0.1949, 0, 0.0771], ["Se", "4i", 0.1835, 0, 0.7627], ["Se", "4i", 0.3768, 0, 0.3915], ["Se", "4i", 0.4007, 0, 0.7171]], "relaxed_in": "r²SCAN+rVV10", "starting_structure": "a guess, made by putting other elements into another crystal's structure, and relaxing or resizing it with learned potentials"}, "values": {"plasma_frequency_eV": 1.84, "rms_fermi_velocity_1e5_m_per_s": 3.55, "resistivity_times_mean_free_path_1e-16_ohm_m2": 55.4, "lowest_plasma_frequency_eV": 0.83, "highest_plasma_frequency_eV": 2.89, "resistivity_times_mean_free_path_along_best_axis_1e-16_ohm_m2": 24.9, "resistivity_times_mean_free_path_along_worst_axis_1e-16_ohm_m2": 193}, "ground_state": {"method": "r²SCAN+rVV10", "program": "dft", "energy_above_hull_meV_per_atom": 7, "magnetic_order": "none"}, "notes_on_the_results": {"notes": ["The plasma frequency is 2.89 eV along b, 1.07 at 3° from the normal to the bc plane and 0.83 at 3° from c, with a root mean square of 1.84. On their own k-mesh, these sums have 0.22 states per eV and atom at the Fermi level.", "The resistivity times λ is 24.9 × 10⁻¹⁶ Ω m² along b, 114 at 4° from the normal to the bc plane and 193 at 4° from c, with a harmonic mean of 55.4."]}, "run_times": {"this_property": ["r²SCAN+rVV10 single point with band energies, 5 runs (19 atoms, 144 k-points): from 28 s (bands at 62 k-points) to 83 s (bands at 421 k-points) on 16 vCPUs (AMD EPYC), summing to 5.0 min.", "BoltzTraP2, band interpolation and Boltzmann transport, 3 runs (19 atoms, 5 bands): from 2 s (62 irreducible k-points) to 3 s (421 irreducible k-points) on 4 vCPUs (Intel Xeon), summing to 7 s.", "Together these used 80 vCPU-minutes."]}}